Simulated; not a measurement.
{"formula": "Ra2BiIrO6", "space_group": "Fm-3m", "property": "plasma frequency and Fermi velocity", "method": {"name": "r²SCAN", "program": "The DFT code and BoltzTraP2 26.3.1", "known_error": "In our tests on 28 metals, its plasma frequencies missed the measured ones by 13% in the median and were mostly too high, most of all in the magnets Fe and FeSn, at 1.7 and 2.6 times the measured."}, "notes": ["The sums over the Fermi surface are at 300 K, without spin–orbit coupling. The plasma frequency is Drude's, unscreened. All electrons are taken to have one mean free path λ, which isn't calculated. Correlations that make electrons heavier are left out.", "These are the figures of the magnetic order that is given, and can change much with that order.", "The remaining notes are on the crystal's structure and ground state.", "Nearly all the compounds of Ra from which the hull is built are copies of like elements' compounds, so a missing competing phase is likelier than usual.", "Without a U, r²SCAN can turn an insulating oxide or halide with moments into a metal.", "The magnetic orders were compared without spin–orbit coupling, which is strong on Ir, and can change which is lowest.", "r²SCAN can give a metal moments that are too large, or that the real one lacks, and can choose the wrong order."], "caution": "Some of these results are doubtful; see the notes after them.", "structure": {"cell": {"a": 8.576}, "sites": [["Ra", "8c", 0.25, 0.25, 0.25], ["Bi", "4a", 0, 0, 0], ["Ir", "4b", 0.5, 0.5, 0.5], ["O", "24e", 0.2689, 0, 0]], "relaxed_in": "r²SCAN", "starting_structure": "a guess, made by putting other elements into another crystal's structure, with its cell estimated from like compounds, by learned potentials and a fit to DFT's volumes"}, "values": {"plasma_frequency_eV": 0.95, "rms_fermi_velocity_1e5_m_per_s": 1.41, "resistivity_times_mean_free_path_1e-16_ohm_m2": 85.6, "spin_polarisation_of_current_percent": -100}, "ground_state": {"method": "r²SCAN", "program": "dft", "energy_above_hull_meV_per_atom": 16, "magnetic_order": "ferromagnetic"}, "notes_on_the_results": {"notes": ["The mean plasma frequency is 0.00 eV for the majority spin and 0.95 eV for the minority spin, which add in squares. In these sums the two spins have 0.00 and 0.27 states per eV and atom. With one relaxation time, the current's spin polarisation is 100%, in favour of the minority spin.", "A check of the slopes at some points suggests that the interpolation makes the plasma frequency about 4% too low.", "The remaining notes are on the crystal's structure and ground state.", "The crystal's relaxation began in space group P-1 with 10 atoms in the primitive cell, and ended within 0.03 Å of the higher symmetry of space group Fm-3m.", "Spin–orbit coupling takes the ground state's density of states at the Fermi level from 0.35 to 0.15 per eV per atom."]}, "run_times": {"this_property": ["r²SCAN single point with band energies, 28 runs (10 atoms, 8×8×8 k-mesh, spin-polarised): from 76 s (bands at 320 k-points) to 4.2 min (bands at 1,065 k-points) on 16 vCPUs (Intel Xeon), summing to 77 min.", "BoltzTraP2, band interpolation and Boltzmann transport, 3 runs (10 atoms, 3 bands): from 2 s (260 irreducible k-points) to 10 s (1,688 irreducible k-points) on 4 vCPUs (AMD EPYC), summing to 15 s.", "BoltzTraP2, band interpolation and Boltzmann transport, 2 runs (10 atoms, 3 bands): 55 s (5,328 irreducible k-points) and 14 min (16,388 irreducible k-points) on 32 vCPUs.", "Together these used 29 vCPU-hours."]}}